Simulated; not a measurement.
{"material": "perovskite CaTiO₃ with 4 Bi for Ca and 4 Sc for Ti in 8 formula units, with its cations in a quasi-random order, stress-free", "wanted": "its energy against competing phases", "series": ["perovskite CaTiO₃ with 4 M for Ca and 4 Sc for Ti in 8 formula units, with its cations in a quasi-random order, stress-free: M changes", "perovskite ATiO₃ with 4 Bi for A and 4 Sc for Ti in 8 formula units, with its cations in a quasi-random order, stress-free: A changes", "perovskite CaTiO₃ with n times 1 Bi for Ca and 1 Sc for Ti, with its cations in a quasi-random order, stress-free: the share changes"], "method": "Plane-wave PAW DFT in VASP 6.6.1 (a patched build, r10 and r13), at 0 K and without spin, in a neutral periodic cell, Ca₄Bi₄Ti₄Sc₄O₂₄. It has a cutoff of 600 eV, mostly the GW potentials, a correction for Pulay stress, and 8 k-points, moved a quarter of a step off Γ. Its cations' order is the one in that cell whose pair correlations are nearest to a random alloy's. The learned potential PET-MAD searched for distortions from 34 shaken starts, and PBEsol relaxed its lowest 3 minima and went on from the lowest. As the cell repeats, its added Bi and Sc atoms form an endless network of sites under 4 Å apart. Each functional relaxed the atoms and the lattice itself, and went on downhill wherever a vibration at Γ was unstable, alone or with a strain, whose stiffness was taken from the learned potential. So only distortions with this cell's period were tried. Each other phase has its own search and relaxations, in a cell and on a k-mesh of its own. HSE06's energies are for the r²SCAN+rVV10 structures, as PBEsol's on a fine k-mesh plus the hybrid's change from it on a coarse one.", "definitions": "A formula unit is that of the undoped host, CaTiO₃, with its share of any added or missing atoms. Energies have no zero-point or thermal part, and no surfaces. A cell's framework is the bonds of the cations on Ti's sites, up to 1.3 times each one's mean length. The cell counts as its phase while it keeps most of the ideal framework's bonds, gains few others, and keeps roughly its shape, so it may be tilted, distorted, or rebuilt around a dopant. Coordinations are Hoppe's effective ones. Other compounds of these elements, which weren't tried, may lie lower.", "known_errors": ["These energies have no check against measurements for such oxides.", "In four cases, finer k-meshes moved these energies by up to 1.5 meV per formula unit (6% of that difference), and HSE06's by up to 4 meV (1% of that one).", "A doped cell is one arrangement, and not an average over them. So the arrangement, and the cell's shape, can decide the sign of a change, and of a trend with the share.", "The learned potential slightly favours polar forms. Of the first 135 cells that were searched again from another seed, two ended lower, by 1 and 4 meV per formula unit. "], "doubts": ["Some of these results are doubtful; see the notes after them."], "a_formula_unit_could_split_into": {"perovskite CaTiO₃": 0.5, "perovskite BiScO₃": 0.5}, "its energy over the compounds into which it could split, in meV per formula unit": {"r²SCAN+rVV10": 108.2, "PBEsol": 98.8, "LDA": 118.1, "HSE06": 103.8, "methods_agree_on_the_sign": "yes"}, "each_phase_in_r²SCAN+rVV10": {"perovskite": {"space_group": "Cc", "a_b_c_A": [3.941, 3.941, 3.958], "volume_per_formula_unit_A3": 61.46, "mean_bond_A_and_coordination": {"Ca": [2.439, 6.2], "Bi": [2.368, 5.8], "Ti": [1.942, 5.4], "Sc": [2.084, 5.8]}, "framework's_bonds": {"ideal": 48, "lost": 0, "new": 0}, "largest_shift_from_an_ideal_site_A": 0.7, "HSE06_gap_eV": 3.91}, "perovskite CaTiO₃": {"space_group": "Pnma", "a_b_c_A": [3.813, 3.813, 3.802], "volume_per_formula_unit_A3": 55.25, "mean_bond_A_and_coordination": {"Ca": [2.462, 7.7], "Ti": [1.953, 6.0]}, "framework's_bonds": {"ideal": 24, "lost": 0, "new": 0}, "largest_shift_from_an_ideal_site_A": 0.44, "HSE06_gap_eV": 3.97}, "perovskite BiScO₃": {"space_group": "R3c", "a_b_c_A": [4.076, 4.076, 4.076], "volume_per_formula_unit_A3": 67.71, "mean_bond_A_and_coordination": {"Bi": [2.366, 5.6], "Sc": [2.103, 5.8]}, "framework's_bonds": {"ideal": 24, "lost": 0, "new": 0}, "largest_shift_from_an_ideal_site_A": 0.75, "HSE06_gap_eV": 4.25}}, "notes_on_the_results": {"doubts": ["The perovskite BiScO₃ cell ends in another form in the LDA than in r²SCAN+rVV10 and PBEsol, so their values are for different structures, in which some distances differ by about 0.6 Å or more, even at one volume."]}, "run_times": ["a search with the learned potential PET-MAD, 3 runs (20 to 40 atoms): 93 to 264 s each on 16 vCPUs (AMD EPYC).", "PBEsol relaxation in VASP, 4 runs (40 atoms): 323 to 456 s each on 32 vCPUs (AMD EPYC, Intel Xeon).", "PBEsol forces on displaced atoms in VASP, 7 runs (40 atoms): 1,316 to 2,705 s each on 32 vCPUs (AMD EPYC, Intel Xeon).", "r²SCAN+rVV10 relaxation in VASP, 2 runs (40 atoms): 1,127 to 1,247 s each on 32 vCPUs (AMD EPYC).", "PBEsol permittivity and Born charges by perturbation theory in VASP, 2 runs (40 atoms): 2,105 to 2,213 s each on 32 vCPUs (AMD EPYC).", "r²SCAN+rVV10 forces on displaced atoms in VASP, 7 runs (40 atoms): 897 to 1,685 s each on 32 vCPUs (AMD EPYC, Intel Xeon).", "LDA relaxation in VASP (40 atoms): 433 s on 32 vCPUs (Intel Xeon).", "LDA forces on displaced atoms in VASP, 3 runs (40 atoms): 228 to 1,556 s each on 32 vCPUs (AMD EPYC, Intel Xeon).", "r²SCAN+rVV10 relaxation under constant forces in VASP, 3 runs (40 atoms): 1,664 to 1,887 s each on 32 vCPUs (AMD EPYC, Intel Xeon).", "r²SCAN+rVV10 levels on a fine mesh in VASP (40 atoms): 928 s on 32 vCPUs (AMD EPYC).", "PBEsol relaxation under constant forces in VASP, 2 runs (40 atoms): 472 to 871 s each on 32 vCPUs (AMD EPYC, Intel Xeon).", "PBEsol levels on a fine mesh in VASP, 2 runs (40 atoms): 537 to 722 s each on 32 vCPUs (AMD EPYC).", "LDA permittivity and Born charges by perturbation theory in VASP (40 atoms): 4,852 s on 32 vCPUs (Intel Xeon).", "LDA relaxation under constant forces in VASP, 2 runs (40 atoms): 448 to 551 s each on 32 vCPUs (AMD EPYC).", "LDA levels on a fine mesh in VASP (40 atoms): 565 s on 32 vCPUs (AMD EPYC).", "HSE06 single point in VASP, 3 runs (20 to 40 atoms): 455 to 1,130 s each on 32 vCPUs (AMD EPYC, Intel Xeon).", "dielectric-dependent hybrid single point in VASP (40 atoms): 837 s on 32 vCPUs (AMD EPYC).", "PBEsol relaxation in VASP, 7 runs (20 atoms): 103 to 335 s each on 16 vCPUs (AMD EPYC, Intel Xeon).", "PBEsol forces on displaced atoms in VASP, 6 runs (20 atoms): 582 to 1,398 s each on 16 vCPUs (AMD EPYC, Intel Xeon).", "r²SCAN+rVV10 relaxation in VASP, 4 runs (20 atoms): 630 to 1,327 s each on 16 vCPUs (AMD EPYC, Intel Xeon).", "PBEsol permittivity and Born charges by perturbation theory in VASP, 3 runs (20 atoms): 872 to 1,211 s each on 16 vCPUs (AMD EPYC).", "r²SCAN+rVV10 forces on displaced atoms in VASP, 5 runs (20 atoms): 498 to 1,066 s each on 16 vCPUs (AMD EPYC, Intel Xeon).", "LDA relaxation in VASP, 5 runs (20 atoms): 139 to 851 s each on 16 vCPUs (AMD EPYC, Intel Xeon).", "LDA forces on displaced atoms in VASP, 5 runs (20 atoms): 151 to 638 s each on 16 vCPUs (AMD EPYC).", "PBEsol levels on a fine mesh in VASP, 2 runs (20 atoms): 107 to 255 s each on 16 vCPUs (AMD EPYC, Intel Xeon)."]}